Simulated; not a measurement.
{"material": "ZrO2 with Si on 12.5% of the cation sites, as a (001) film at +2% biaxial strain", "wanted": "its permittivity, stiffness and piezoelectric constants", "method": "Plane-wave PAW r²SCAN+rVV10 relaxations, in a cell of 96 sites, from starts that the learned potential PET-MAD proposed.", "no_result": "No stress-free polar phase was found for this composition, so there was no plane from which to strain a film.", "run_times": ["one phase's search with PET-MAD, and its r²SCAN+rVV10 relaxations, 3 runs (96 atoms): 681 to 745 s each on 4 vCPUs (AMD EPYC).", "one phase's search with PET-MAD, and its r²SCAN+rVV10 relaxations, 3 runs (96 atoms): 325 to 881 s each on 8 vCPUs (AMD EPYC)."]}